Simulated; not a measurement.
{"property": "nucleation of a metal on a surface: a small cluster, flat against heaped", "metal": "Mg", "atoms": 2, "substrate": "Ru(0001)", "series": ["Mg clusters on Ru(0001), by the number of atoms", "Clusters of 2 atoms on Ru(0001), by the metal", "Clusters of 2 Mg atoms, by the substrate"], "slab": "The slab was cut from the bulk crystal, and its lowest 32 atoms are held. Its cell has 64 atoms.", "method": "Plane-wave PAW DFT, with a dipole correction, a 3×3 k-mesh and 0.15 eV of Gaussian smearing, from which the energies are extrapolated to none. r²SCAN+rVV10 (cutoff 450 eV) chose the structures. RPBE (420 eV) and PBEsol (420 eV) relaxed those again wherever they give a value, with no wider search. Each of these has its own lattice constant, with r²SCAN+rVV10's c/a. In the DFT code each final energy had a search for lower electronic states with collinear spins, which doesn't try every magnetic order. There is no spin–orbit, zero-point or thermal term, and no vibrations were calculated. The free atom is in each method's lowest state, which needn't be the real atom's.", "search": "The learned potentials PET-MAD-S v1.6.0 and PET-OMat-S v1.0.0 (with D3) relaxed 200 random, grown and altered starts, and any that split or came within 4.3 Å of its periodic image was dropped. r²SCAN+rVV10 at 450 eV on a 2×2 k-mesh shifted off Γ began to relax 12 of their low structures, and went on with 9, of which 5 had the full settings. A potential also chose some of the relaxations' steps, but every structure here ends on DFT's own forces (at most 0.06 eV/Å, or 0.08 in the other relaxed methods).", "definitions": "A cluster is heaped if an atom sits on top of others, or stands over 1.2 Å above one and clearly further from the slab, so an upright one counts. Any other is called flat, and can be tilted, puckered or even three-dimensional. Either may be a saddle. One under which a bond of the slab has parted counts apart, as reacted. Reactions, alloying and defects weren't searched for. But for their difference, the energies are of the lower of flat and heaped, and a positive binding is a gain.", "known_errors": "This method missed our own marks against measurements. In r²SCAN+rVV10, dimers' binding on metals had a median error of 47% (0.09 eV; always guessing the measured median gives 34%), too strong in 6 of 14, with the right sign in 10 of 11 changes over 0.1 eV. Lone atoms' binding, nearly all on metals, had a median error of 26% (0.53 eV; always guessing the measured median gives 15%), too strong in 21 of 26, with the right sign in 48 of 62 changes over 0.1 eV. Whether the flat cluster of six is the lower gave the observed wetting in 50 of 59 pairs, and wrongly said 'wets' in 9 and 'does not wet' in 0, while guessing that metals alone are wetted gets 50. No nitride, silica or passivated face was among these. A search of twice the effort from another seed, on 25 random pairs of this sort, ended over 0.1 eV lower for 8 of 129 structures and as much higher for 1 (by at most 1.2 eV, or 11% of that one's binding against free atoms). It found 6 forms that the first hadn't, and missed 3. With a denser mesh (and a metal one layer thicker) or a wider sheet, the binding per atom of 12 clusters of four against free atoms moved by at most 0.09 eV (2%). Heaped less flat moved by at most 0.11 eV (10% of its mean size), but for one case whose new search missed the lowest heap, by 2.0 eV.", "doubts": ["Some of these results are doubtful; see the notes after them."], "energies_eV": {"binding per atom, against lone adatoms": {"r²SCAN+rVV10": -0.06, "RPBE": -0.03, "PBEsol": -0.06}, "binding of the last atom, against a lone adatom": {"r²SCAN+rVV10": -0.11, "RPBE": -0.07, "PBEsol": -0.12}, "energy per atom over the bulk metal": {"r²SCAN+rVV10": -0.83, "RPBE": -0.61, "PBEsol": -0.82}, "binding per atom, against free atoms": {"r²SCAN+rVV10": 2.65, "RPBE": 1.94, "PBEsol": 2.54}}, "agreement_on_the_sign": {"binding per atom, against lone adatoms": "too close to tell, as a value is within 0.04 eV of zero"}, "forms_not_found": {"heaped": "Of the heaped structures that r²SCAN+rVV10 followed, 5 became flat."}, "structures_in_r²SCAN+rVV10": {"surface_cell_ang": [[10.79, 0.0], [5.39, 9.34]], "flat": {"shape": "a line", "raised_atoms": 0, "distances_between_neighbours_ang": [3.35], "each_atom's_nearest_in_the_slab_ang": ["Ru 2.65, Ru 2.66, Ru 2.68", "Ru 2.65, Ru 2.65, Ru 2.67"], "heights_over_the_clean_slab's_highest_atom_but_H_ang": [2.15, 2.13], "largest_move_of_a_slab_atom_but_H_ang": 0.07, "bader_charge_e": 2.39, "atoms'_Hirshfeld_moments_muB": [0.0, 0.0], "moment_of_the_cell_muB": 0.0, "work_function_eV": 3.72, "binding_within_the_cluster_lifted_off_and_frozen_eV": 0.13, "binding_of_that_frozen_cluster_to_the_slab_eV": 5.16, "distance_to_its_periodic_image_ang": 8.1, "atoms_from_its_middle_ang": ["Mg 0.00 1.68 0.01", "Mg 0.00 -1.68 -0.01"], "nearest_slab_atoms_ang": ["Ru -1.41 -2.37 -2.15", "Ru 1.41 -2.37 -2.15", "Ru 1.39 2.37 -2.15", "Ru -1.39 2.37 -2.15", "Ru 0.00 0.01 -2.09"]}}, "lone_adatom": {"binding_against_the_free_atom_eV": {"r²SCAN+rVV10": 2.7, "RPBE": 1.97, "PBEsol": 2.6}, "in_r²SCAN+rVV10": {"each_atom's_nearest_in_the_slab_ang": ["Ru 2.67, Ru 2.67, Ru 2.67"], "heights_over_the_clean_slab's_highest_atom_but_H_ang": [2.12], "largest_move_of_a_slab_atom_but_H_ang": 0.06, "bader_charge_e": 1.23, "atoms'_Hirshfeld_moments_muB": [0.0], "moment_of_the_cell_muB": 0.0, "work_function_eV": 4.25}}, "free_atom's_unpaired_electrons": {"r²SCAN+rVV10": 0.0, "RPBE": 0.0, "PBEsol": 0.0}, "bulk_metal_cohesive_energy_eV": {"r²SCAN+rVV10": 1.82, "RPBE": 1.33, "PBEsol": 1.72}, "clean_slab_in_r²SCAN+rVV10": {"work_function_eV": 5.15}, "notes_on_the_results": {"doubts": ["The program questioned the state or energy of the lone adatom in r²SCAN+rVV10 (unconfirmed_nonmagnetic_state)."]}, "run_times": ["search for a cluster's structures on the learned potential PET-MAD-S v1.6.0, 2 runs (65 to 66 atoms): 112 to 264 s each on 8 vCPUs (AMD EPYC, Intel Xeon).", "search for a cluster's structures on the learned potential PET-OMat-S v1.0.0, 2 runs (65 to 66 atoms): 61 to 230 s each on 8 vCPUs (AMD EPYC, Intel Xeon).", "r²SCAN+rVV10 points of a first look at a cluster (first steps chosen on PET-MAD-S v1.6.0, corrected to them), in the DFT code, 5 runs (65 to 66 atoms): 79 to 233 s each on 8 vCPUs (AMD EPYC, Intel Xeon).", "r²SCAN+rVV10 points of a first look at a cluster (first steps chosen on PET-OMat-S v1.0.0, corrected to them), in the DFT code, 13 runs (65 to 66 atoms): 70 to 230 s each on 8 vCPUs (AMD EPYC, AMD EPYC 9755, Intel Xeon).", "r²SCAN+rVV10 points that relax a cluster (first steps chosen on PET-OMat-S v1.0.0, corrected to them), in the DFT code, 2 runs (66 atoms): 820 to 880 s each on 8 vCPUs (AMD EPYC 9755, Intel Xeon).", "r²SCAN+rVV10 points that relax a cluster, with the search for lower states (first steps chosen on PET-MAD-S v1.6.0, corrected to them), in the DFT code, 4 runs (65 to 66 atoms): 1,038 to 1,807 s each on 16 vCPUs (AMD EPYC, Intel Xeon, Intel Xeon 6975P-C).", "r²SCAN+rVV10 points that relax a cluster, with the search for lower states (first steps chosen on PET-OMat-S v1.0.0, corrected to them), in the DFT code, 3 runs (66 atoms): 1,368 to 4,949 s each on 16 vCPUs (AMD EPYC, AMD EPYC 9755, Intel Xeon Platinum 8488C).", "RPBE points that relax a cluster, with the search for lower states (first steps chosen on PET-MAD-S v1.6.0, corrected to them), in the DFT code, 2 runs (65 to 66 atoms): 358 to 360 s each on 16 vCPUs (AMD EPYC, Intel Xeon).", "PBEsol points that relax a cluster, with the search for lower states (first steps chosen on PET-MAD-S v1.6.0, corrected to them), in the DFT code, 2 runs (65 to 66 atoms): 362 to 385 s each on 16 vCPUs (Intel Xeon).", "r²SCAN+rVV10 single points of a cluster lifted off its slab, with the search for lower states, in the DFT code (2 atoms): 42 s on 8 vCPUs (AMD EPYC).", "r²SCAN+rVV10 relaxation of a bulk metal in the DFT code, 2 runs (2 atoms): 12 to 15 s each on 8 vCPUs (AMD EPYC).", "r²SCAN+rVV10 relaxation of a clean slab (64 atoms): 989 s on 16 vCPUs (AMD EPYC).", "test of whether clusters break a slab's bonds, on the learned potential PET-MAD-S v1.6.0 (68 atoms): 101 s on 4 vCPUs (AMD EPYC).", "test of whether clusters break a slab's bonds, on the learned potential PET-OMat-S v1.0.0 (68 atoms): 67 s on 4 vCPUs (AMD EPYC).", "RPBE relaxation of a bulk metal in the DFT code, 2 runs (2 atoms): 7 to 8 s each on 8 vCPUs (AMD EPYC).", "RPBE relaxation of a clean slab, 2 runs (64 atoms): 16 to 204 s each on 16 vCPUs (AMD EPYC).", "PBEsol relaxation of a bulk metal in the DFT code, 2 runs (2 atoms): 7 to 8 s each on 8 vCPUs (AMD EPYC).", "PBEsol relaxation of a clean slab, 2 runs (64 atoms): 16 to 181 s each on 16 vCPUs (AMD EPYC).", "r²SCAN+rVV10 single point of a clean slab, with the search for lower states, in the DFT code (64 atoms): 909 s on 16 vCPUs (AMD EPYC).", "r²SCAN+rVV10 states of a free atom in the DFT code (1 atoms): 36 s on 8 vCPUs (AMD EPYC).", "RPBE single point of a clean slab, with the search for lower states, in the DFT code (64 atoms): 220 s on 16 vCPUs (AMD EPYC).", "RPBE states of a free atom in the DFT code (1 atoms): 7 s on 8 vCPUs (AMD EPYC).", "PBEsol single point of a clean slab, with the search for lower states, in the DFT code (64 atoms): 203 s on 16 vCPUs (AMD EPYC).", "PBEsol states of a free atom in the DFT code (1 atoms): 6 s on 8 vCPUs (AMD EPYC)."]}